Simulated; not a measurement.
{"formula": "TlSe2F9", "space_group": "P-1", "property": "electric field gradients and quadrupole couplings", "method": {"name": "r²SCAN+rVV10", "program": "dft", "known_error": "In our tests on 74 crystals, 83 quadrupole couplings of various elements lay typically 10% from the measured ones, and within 25% four times in five, though small ones can be far off."}, "notes": ["The gradients are for atoms at rest. Vzz is the tensor's principal value of largest size. A site's number counts its element's sites in the structure's order.", "Spin–orbit coupling is left out, which can move the gradients at and beside Tl. In our tests it moved some heavy elements' by next to nothing, and Bi's in Bi₂Se₃ by over half.", "We haven't compared a gradient at Tl with measurement, so the known error doesn't cover it.", "The remaining notes are on the crystal's structure and ground state.", "Without spin–orbit coupling, the gap in r²SCAN+rVV10 of a halide of Tl or Pb is typically about 10% too narrow."], "caution": "Some of these results are doubtful; see the notes after them.", "values": {"sites": {"Tl": {"Vzz_1e21_V_per_m2": 4.21, "asymmetry": 0.91}, "Se1": {"Vzz_1e21_V_per_m2": -22.4, "asymmetry": 0.06}, "Se2": {"Vzz_1e21_V_per_m2": -26.8, "asymmetry": 0.53}, "F1": {"Vzz_1e21_V_per_m2": 17.3, "asymmetry": 0.1, "Vzz_axis": "towards a neighbouring Se"}, "F2": {"Vzz_1e21_V_per_m2": 15.3, "asymmetry": 0.2, "Vzz_axis": "towards a neighbouring Se"}, "F3": {"Vzz_1e21_V_per_m2": 18.9, "asymmetry": 0.06, "Vzz_axis": "towards a neighbouring Se"}, "F4": {"Vzz_1e21_V_per_m2": 25.1, "asymmetry": 0.01, "Vzz_axis": "towards a neighbouring Se"}, "F5": {"Vzz_1e21_V_per_m2": 16.5, "asymmetry": 0.13, "Vzz_axis": "towards a neighbouring Se"}, "F6": {"Vzz_1e21_V_per_m2": 15.3, "asymmetry": 0.04, "Vzz_axis": "towards a neighbouring Se"}, "F7": {"Vzz_1e21_V_per_m2": 17.3, "asymmetry": 0.07, "Vzz_axis": "towards a neighbouring Se"}, "F8": {"Vzz_1e21_V_per_m2": 23.9, "asymmetry": 0.14, "Vzz_axis": "towards a neighbouring Se"}, "F9": {"Vzz_1e21_V_per_m2": 23.9, "asymmetry": 0.18, "Vzz_axis": "towards a neighbouring Se"}}}, "structure": {"cell": {"a": 4.573, "b": 8.978, "c": 9.338, "alpha": 106.43, "beta": 91.39, "gamma": 97.23}, "sites": [["Tl", "2i", 0.1646, 0.2804, 0.0355], ["Se", "2i", 0.0973, 0.3952, 0.6711], ["Se", "2i", 0.3939, 0.9547, 0.6959], ["F", "2i", 0.0935, 0.4427, 0.3441], ["F", "2i", 0.1262, 0.9417, 0.8406], ["F", "2i", 0.1755, 0.7383, 0.4686], ["F", "2i", 0.1704, 0.6281, 0.2048], ["F", "2i", 0.227, 0.2227, 0.7213], ["F", "2i", 0.2981, 0.5306, 0.8502], ["F", "2i", 0.2831, 0.0402, 0.4093], ["F", "2i", 0.3888, 0.9197, 0.1543], ["F", "2i", 0.4966, 0.7874, 0.725]], "relaxed_in": "r²SCAN+rVV10", "starting_structure": "a guess, made by putting other elements into another crystal's structure, and relaxing or resizing it with learned potentials"}, "ground_state": {"method": "r²SCAN+rVV10", "program": "dft", "energy_above_hull_meV_per_atom": 0, "magnetic_order": "none"}, "notes_on_the_results": {"notes": ["By Löwdin's projections, F4's p orbital along the axis of Vzz holds 1.58 electrons, and the two across it 1.94 each on average; F8's p orbital along the axis of Vzz holds 1.59 electrons, and the two across it 1.94 each on average; F9's p orbital along the axis of Vzz holds 1.59 electrons, and the two across it 1.94 each on average. These counts move charge from anions to cations, so they compare only between sites with like neighbours, and to about 0.03 electron. In our tests such counts followed large changes of a gradient, but not always those of about 10%.", "Where the asymmetry is near 1, Vzz's sign and axis say little."]}, "run_times": {"this_property": ["r²SCAN+rVV10 single point with electric field gradients (24 atoms, 112 k-points): 36 s on 16 vCPUs (Intel Xeon).", "r²SCAN+rVV10 single point (24 atoms, 112 k-points): 26 s on 16 vCPUs (Intel Xeon).", "Together these used 17 vCPU-minutes."]}}